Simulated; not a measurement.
{"series": "Guests at the (21-31) twin boundary of Ru (hcp)", "what_changes": "the guest", "about": "These values are gathered from the members' own records, and the series may have further members that aren't given here. A pair of members is compared in the methods that have both. The methods disagree on it if two put it in opposite orders, each by more than any stated margin, and it's otherwise too close to tell if one is within that margin. Signs are counted likewise. A percentage is null where the mean size is within the margin. Agreement between methods doesn't show that they're right.", "quantities": [{"quantity": "segregation energy, in eV: the guest's lowest form at the boundary less its lowest in the bulk, so negative where it's bound", "methods_and_checks": [{"for": ["H", "B", "C", "N", "O", "F", "Mg", "Al", "Si", "P", "S", "Cl", "Ti", "Ni", "Cu", "Zn", "Ge", "Zr", "Nb", "Mo", "Pd", "Ag", "Sn", "Ta", "W"], "about": "r²SCAN relaxations, from a learned potential's search, with the other methods as single points on those structures, scaled to their own lattices. They're at 0 K, with one guest in a small periodic cell. In our tests on 14 cases in metals, twice the area moved the lowest segregation energy by 0.04 eV on average (6% of the mean size, and at most 0.20 eV), and the change in the work of separation by 0.05 eV on average (5% of the mean size, and at most 0.39 eV). Harder searches on other potentials found a form over 0.05 eV lower, in the bulk or at the boundary, in none of 40 random cases, and on the faces in 1 of 40. This sort missed its lab check, of segregation energies in metals. Differences between guests' enthalpies in one metal were off by 0.43 eV, or 139% of their measured size. The median of three of our higher-energy boundaries stood for a polycrystal. Ours is the lowest site's energy at 0 K, while a measurement is made hot, and averages over many sites."}, {"for": ["Cr", "Mn", "Co"], "about": "r²SCAN relaxations, from a learned potential's search, with the other methods as single points on those structures, scaled to their own lattices. They're at 0 K, with one guest in a small periodic cell. In our tests on 14 cases in metals, twice the area moved the lowest segregation energy by 0.04 eV on average (6% of the mean size, and at most 0.20 eV), and the change in the work of separation by 0.05 eV on average (5% of the mean size, and at most 0.39 eV). Harder searches on other potentials found a form over 0.05 eV lower, in the bulk or at the boundary, in none of 40 random cases, and on the faces in 1 of 40. This sort missed its lab check, of segregation energies in metals. Differences between guests' enthalpies in one metal were off by 0.43 eV, or 139% of their measured size. The median of three of our higher-energy boundaries stood for a polycrystal. Ours is the lowest site's energy at 0 K, while a measurement is made hot, and averages over many sites."}], "members": [{"member": "H", "r²SCAN": -0.42, "PBEsol": -0.42, "RPBE": -0.37}, {"member": "B", "r²SCAN": -2.27, "PBEsol": -2.46, "RPBE": -2.09}, {"member": "C", "r²SCAN": -1.44, "PBEsol": -1.55, "RPBE": -1.27}, {"member": "N", "r²SCAN": -1.7, "PBEsol": -1.74, "RPBE": -1.59}, {"member": "O", "r²SCAN": -2.07, "PBEsol": -2.21, "RPBE": -1.95}, {"member": "F", "r²SCAN": -2.18, "PBEsol": -2.24, "RPBE": -2.03}, {"member": "Mg"}, {"member": "Al"}, {"member": "Si", "r²SCAN": -1.13, "PBEsol": -1.16, "RPBE": -1.08}, {"member": "P", "r²SCAN": -2.0, "PBEsol": -2.02, "RPBE": -1.95}, {"member": "S", "r²SCAN": -2.42, "PBEsol": -2.56, "RPBE": -2.28}, {"member": "Cl", "r²SCAN": -2.43, "PBEsol": -2.29, "RPBE": -2.21}, {"member": "Ti", "r²SCAN": -0.5, "PBEsol": -0.53, "RPBE": -0.48}, {"member": "Cr", "r²SCAN": -0.3, "PBEsol": -0.41, "RPBE": -0.35}, {"member": "Mn", "r²SCAN": -0.38, "RPBE": -0.33}, {"member": "Co", "r²SCAN": -0.51, "PBEsol": -0.5, "RPBE": -0.42}, {"member": "Ni", "r²SCAN": -0.58, "PBEsol": -0.61, "RPBE": -0.52}, {"member": "Cu"}, {"member": "Zn"}, {"member": "Ge", "r²SCAN": -1.05, "PBEsol": -1.08, "RPBE": -0.98}, {"member": "Zr", "r²SCAN": -1.29, "PBEsol": -1.34, "RPBE": -1.2}, {"member": "Nb", "r²SCAN": -0.71, "PBEsol": -0.73}, {"member": "Mo", "r²SCAN": -0.33, "PBEsol": -0.33, "RPBE": -0.28}, {"member": "Pd", "r²SCAN": -0.54, "PBEsol": -0.5, "RPBE": -0.52}, {"member": "Ag"}, {"member": "Sn", "r²SCAN": -1.15, "PBEsol": -1.24, "RPBE": -1.13}, {"member": "Ta", "r²SCAN": -0.58, "RPBE": -0.54}, {"member": "W", "r²SCAN": -0.24, "PBEsol": -0.27, "RPBE": -0.21}]}, {"quantity": "change in the ideal work of separation, in eV for each guest, when the boundary is parted into two free faces, with the guest in its lowest form on or just under either face", "methods_and_checks": [{"for": ["H", "B", "C", "N", "O", "F", "Mg", "Al", "Si", "P", "S", "Cl", "Ti", "Ni", "Cu", "Zn", "Ge", "Zr", "Nb", "Mo", "Pd", "Ag", "Sn", "Ta", "W"], "about": "r²SCAN relaxations, from a learned potential's search, with the other methods as single points on those structures, scaled to their own lattices. They're at 0 K, with one guest in a small periodic cell. In our tests on 14 cases in metals, twice the area moved the lowest segregation energy by 0.04 eV on average (6% of the mean size, and at most 0.20 eV), and the change in the work of separation by 0.05 eV on average (5% of the mean size, and at most 0.39 eV). Harder searches on other potentials found a form over 0.05 eV lower, in the bulk or at the boundary, in none of 40 random cases, and on the faces in 1 of 40. This sort passed its lab check, of the sign of a guest's effect on cohesion in metals. Most of those measurements are loose, and the size of the change is unchecked."}, {"for": ["Cr", "Mn", "Co"], "about": "r²SCAN relaxations, from a learned potential's search, with the other methods as single points on those structures, scaled to their own lattices. They're at 0 K, with one guest in a small periodic cell. In our tests on 14 cases in metals, twice the area moved the lowest segregation energy by 0.04 eV on average (6% of the mean size, and at most 0.20 eV), and the change in the work of separation by 0.05 eV on average (5% of the mean size, and at most 0.39 eV). Harder searches on other potentials found a form over 0.05 eV lower, in the bulk or at the boundary, in none of 40 random cases, and on the faces in 1 of 40. This sort passed its lab check, of the sign of a guest's effect on cohesion in metals. Most of those measurements are loose, and the size of the change is unchecked."}], "members": [{"member": "H", "note": "In r²SCAN, on the faces, the cell without the guest is magnetic, which may be an artefact.", "PBEsol": -0.52}, {"member": "B", "note": "In r²SCAN, on the faces, the cell without the guest is magnetic, which may be an artefact.", "r²SCAN": 0.45, "PBEsol": 0.61, "RPBE": 0.44}, {"member": "C", "note": "In r²SCAN, on the faces, the cell without the guest is magnetic, which may be an artefact.", "r²SCAN": -0.55, "PBEsol": -0.49}, {"member": "N", "note": "In r²SCAN, on the faces, the cell without the guest is magnetic, which may be an artefact.", "r²SCAN": -1.19, "PBEsol": -1.27, "RPBE": -1.3}, {"member": "O", "note": "In r²SCAN, on the faces, the cell without the guest is magnetic, which may be an artefact.", "r²SCAN": -2.35, "PBEsol": -2.48, "RPBE": -2.51}, {"member": "F", "note": "In r²SCAN, on the faces, the cell without the guest is magnetic, which may be an artefact.", "r²SCAN": -3.45, "PBEsol": -3.64, "RPBE": -3.55}, {"member": "Mg", "note": "In r²SCAN, on the faces, the cell without the guest is magnetic, which may be an artefact.", "r²SCAN": -1.59, "PBEsol": -1.85, "RPBE": -1.41}, {"member": "Al", "note": "In r²SCAN, on the faces, the cell without the guest is magnetic, which may be an artefact.", "r²SCAN": -0.88}, {"member": "Si", "note": "In r²SCAN, on the faces, the cell without the guest is magnetic, which may be an artefact.", "r²SCAN": -0.75, "RPBE": -0.6}, {"member": "P", "note": "In r²SCAN, on the faces, the cell without the guest is magnetic, which may be an artefact.", "r²SCAN": -1.35, "PBEsol": -1.24, "RPBE": -1.14}, {"member": "S", "note": "In r²SCAN, on the faces, the cell without the guest is magnetic, which may be an artefact.", "r²SCAN": -2.68, "PBEsol": -2.36, "RPBE": -2.6}, {"member": "Cl", "note": "In r²SCAN, on the faces, the cell without the guest is magnetic, which may be an artefact.", "r²SCAN": -4.23, "PBEsol": -4.15, "RPBE": -4.14}, {"member": "Ti", "note": "In r²SCAN, on the faces, the cell without the guest is magnetic, which may be an artefact.", "r²SCAN": -0.36, "PBEsol": -0.54, "RPBE": -0.32}, {"member": "Cr", "note": "In r²SCAN, on the faces, the cell without the guest is magnetic, which may be an artefact.", "r²SCAN": -0.45, "PBEsol": 0.27, "RPBE": 0.06}, {"member": "Mn", "r²SCAN": -0.86, "RPBE": -0.51}, {"member": "Co", "note": "In r²SCAN, on the faces, the cell without the guest is magnetic, which may be an artefact.", "r²SCAN": -0.46, "PBEsol": -0.02, "RPBE": -0.17}, {"member": "Ni", "note": "In r²SCAN, on the faces, the cell without the guest is magnetic, which may be an artefact.", "r²SCAN": -0.3, "PBEsol": -0.34, "RPBE": -0.35}, {"member": "Cu", "note": "In r²SCAN, on the faces, the cell without the guest is magnetic, which may be an artefact.", "r²SCAN": -0.78, "PBEsol": -0.86, "RPBE": -0.84}, {"member": "Zn", "note": "In r²SCAN, on the faces, the cell without the guest is magnetic, which may be an artefact.", "r²SCAN": -1.26, "PBEsol": -1.42, "RPBE": -1.24}, {"member": "Ge", "note": "In r²SCAN, on the faces, the cell without the guest is magnetic, which may be an artefact.", "r²SCAN": -1.45, "PBEsol": -1.45, "RPBE": -1.31}, {"member": "Zr", "note": "In r²SCAN, on the faces, the cell without the guest is magnetic, which may be an artefact.", "r²SCAN": -0.69, "RPBE": -0.58}, {"member": "Nb", "note": "In r²SCAN, on the faces, the cell without the guest is magnetic, which may be an artefact.", "r²SCAN": -0.04, "PBEsol": -0.17, "RPBE": 0.0}, {"member": "Mo", "note": "In r²SCAN, on the faces, the cell without the guest is magnetic, which may be an artefact.", "r²SCAN": 0.0, "PBEsol": -0.03, "RPBE": -0.06}, {"member": "Pd", "note": "In r²SCAN, on the faces, the cell without the guest is magnetic, which may be an artefact.", "PBEsol": -0.93}, {"member": "Ag", "note": "In r²SCAN, on the faces, the cell without the guest is magnetic, which may be an artefact.", "r²SCAN": -1.63, "PBEsol": -1.68, "RPBE": -1.68}, {"member": "Sn", "note": "In r²SCAN, on the faces, the cell without the guest is magnetic, which may be an artefact.", "r²SCAN": -1.95, "PBEsol": -2.01, "RPBE": -1.81}, {"member": "Ta", "note": "In r²SCAN, on the faces, the cell without the guest is magnetic, which may be an artefact.", "r²SCAN": 0.04, "PBEsol": -0.04, "RPBE": 0.02}, {"member": "W", "note": "In r²SCAN, on the faces, the cell without the guest is magnetic, which may be an artefact.", "r²SCAN": -0.1, "PBEsol": -0.09, "RPBE": -0.14}]}]}